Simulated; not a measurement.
{"subject": "Diffusion of Si in place of Al, with one Al vacancy, along the Σ3 (111)[1-10] symmetric tilt boundary of IrAl (CsCl type)", "series": ["Vacancies, alone or with a guest, diffusing along the Σ3 (111)[1-10] symmetric tilt boundary of IrAl (CsCl type), in which the moving element changes", "Diffusion of Si in place of Al, with one Al vacancy, along grain boundaries of IrAl (CsCl type), in which the boundary changes"], "method": "Plane-wave PAW r²SCAN, at a cutoff of 570 eV, with no spin–orbit coupling, zero-point energy, tunnelling or entropy. The periodic cell has 128 sites and one defect, 8.5 Å from its images. Its size is fixed, as are the atoms at its second boundary, 14.5 Å away. The perfect crystal's cell has 128 sites, and meshes that are about as dense. A learned potential proposed the defect's forms and the hops between them, some of several atoms at once, within about 4.5 Å of the boundary. An optimiser of ours then relaxed on r²SCAN's forces the forms that might be lowest, and the forms and saddles of the lowest routes, aiming at 0.03 eV/Å, on 6 k-points and with a Gaussian smearing of 0.25 eV. Those runs had no spin. It passed by those of the host's hops that the potential, corrected by the case's DFT results, put about 0.3 eV or more under their route's top. Hops in which atoms pass from site to site in a ring round the cell, or that take an antisite about half its width from the rest of the defect, were left out. Each relaxed hop was traced from end to end, in steps that move no atom by more than about 1 Å, so a short one may have no points but its ends and its top. No frequencies were calculated. Each energy is a single point on 32 k-points, with a search for lower electronic states, extrapolated from a smearing of 0.15 eV. There the program solves a few k-points and interpolates to the rest, and the search's trials take a coarser mesh. The other methods are such single points on r²SCAN's deciding structures, on 32 k-points, scaled to their own volume of IrAl: PBEsol (330 eV, lengths × 0.9984) and RPBE (330 eV, lengths × 1.0128). Lengths, charges and moments are r²SCAN's. A route is a chain of hops that carries Si on without end, at least partly along the named direction, and its migration barrier is its highest point over that defect's lowest form. A guest and its vacancy or extra atom travel together, within about half the cell's width, so routes on which they part are left out. Of the host's atoms only Al was sent from site to site, so forms and routes with antisites weren't sought, though any that turned up count. They could raise or lower the barrier. Each migration barrier counts from the lowest state in its own cell, so where the boundary binds the mover it can have a higher one than the crystal and still carry more.", "known_errors": "In random cases without a gap, a second search, twice as hard and on another potential, changed the easiest direction's value by 0.03 eV on average (2% of the mean value), and by over 0.1 eV in 4 of 32, and the other direction's by 0.02 eV on average (1% of the mean value), and by over 0.1 eV in 3 of 32. In tests, mostly of metals' grain boundaries, a new search in a cell of about twice the area changed the easiest direction's value by 0.15 eV on average (8% of the mean value), and by over 0.1 eV in 7 of 12, and the other direction's by 0.13 eV on average (6% of the mean value), and by over 0.1 eV in 3 of 11. One ordered boundary or interface at 0 K isn't a real one, which is more disordered and has many routes. Perfect IrAl is barely stable against vacancies, and in r²SCAN slightly unstable. ", "lab_check": "Too few measurements could be compared to pass or fail our migration barriers in conducting compounds. The mean error of r²SCAN was 1.56 eV for 3 loosely measured activation energies of guests in films of TiN (205% of their size, with all of ours too high). Such measurements disagree widely, and a film may have open gaps between its grains.", "clean_boundary": {"method": "r²SCAN", "crystal": "CsCl type", "sigma": 3, "disorientation_deg": 60.0, "energy_J_m2": 1.556, "excess_volume_A": 0.63, "work_of_separation_J_m2": 3.53, "roomiest_hole_radius_A": 2.11, "roomiest_hole_radius_in_the_bulk_A": 1.67, "repeat_in_coincidence_cells": 1, "found_by": "A search of 949 trials on interatomic potentials, ranked by the learned PET-MAD, varied the grains' slide, the boundary's number of atoms and its repeat, at the crystal's composition. r²SCAN relaxed the lowest candidates, and this is the lowest of those that ended soundly, or the simplest that ties with it."}, "in_the_perfect_crystal": [{"defect": "Si in place of Al, with one Al vacancy", "searched": {"PET-MAD": {"starts": 20, "forms": 4, "paths": 5}, "r²SCAN": {"forms": 2, "paths": 2}}, "forms": [{"form": "A", "Si": {"neighbours_A": {"Ir": [2.5, 2.5, 2.5, 2.5, 2.6, 2.6, 2.6, 2.6], "Al": [3.01, 3.01, 3.01, 3.01, 3.12]}, "next_atom_beyond_those_A": 4.12, "Voronoi_volume_A3": 13.2, "from_the_nearest_Al_site_A": 0.09, "Bader_charge_e": 1.23}, "emptiest_Al_site_before_it_was_emptied": {"neighbours_A": {"Ir": [2.59, 2.59, 2.59, 2.59, 2.59, 2.59, 2.59, 2.59], "Al": [2.99, 2.99, 2.99, 2.99, 2.99, 2.99]}, "next_atom_beyond_those_A": 4.23, "Voronoi_volume_A3": 13.4}, "nearest_atom_to_that_site_now_A": 2.58, "Si_to_that_A": 2.9, "over_the_lowest_form_eV": {"r²SCAN": 0.0}}, {"form": "B", "Si": {"neighbours_A": {"Ir": [2.52, 2.52, 2.55, 2.55, 2.55, 2.55, 2.57, 2.57], "Al": [3.0, 3.0, 3.0, 3.0, 3.04, 3.04]}, "next_atom_beyond_those_A": 4.21, "Voronoi_volume_A3": 13.0, "from_the_nearest_Al_site_A": 0.03, "Bader_charge_e": 1.26}, "emptiest_Al_site_before_it_was_emptied": {"neighbours_A": {"Ir": [2.59, 2.59, 2.59, 2.59, 2.59, 2.59, 2.59, 2.59], "Al": [2.99, 2.99, 2.99, 2.99, 2.99, 2.99]}, "next_atom_beyond_those_A": 4.23, "Voronoi_volume_A3": 13.4}, "nearest_atom_to_that_site_now_A": 2.6, "Si_to_that_A": 4.2, "over_the_lowest_form_eV": {"r²SCAN": 0.23}}], "main_hops": [{"hop": 1, "between_forms": ["A", "A"], "atoms_that_move_A": [["Si", 2.81]], "Si_at_the_top": {"neighbours_A": {"Ir": [2.24, 2.24, 2.24, 2.24]}, "next_atom_beyond_those_A": 3.33, "Voronoi_volume_A3": 16.6, "Bader_charge_e": 1.98}, "top_over_its_two_ends_eV": {"r²SCAN": [1.77, 1.77]}, "top_over_the_lowest_form_eV": {"r²SCAN": 1.77}}, {"hop": 2, "between_forms": ["A", "B"], "atoms_that_move_A": [["Al", 2.86]], "Al_at_the_top": {"neighbours_A": {"Ir": [2.29, 2.29, 2.31, 2.31]}, "next_atom_beyond_those_A": 3.28, "Voronoi_volume_A3": 17.2, "Bader_charge_e": 2.19}, "top_over_its_two_ends_eV": {"r²SCAN": [2.63, 2.4]}, "top_over_the_lowest_form_eV": {"r²SCAN": 2.63}}], "lowest_route_in_any_direction": {"hops_in_a_repeat": 5, "repeat_A": 2.99, "highest_hop": 2, "migration_barrier_eV": {"r²SCAN": 2.63, "PBEsol": 2.56, "RPBE": 2.32}}}], "at_the_boundary": [{"defect": "Si in place of Al, with one Al vacancy", "searched": {"PET-MAD": {"starts": 47, "forms": 23, "paths": 44}, "r²SCAN": {"forms": 5, "paths": 3}}, "forms": [{"form": "A", "Si": {"height_A": 2.12, "neighbours_A": {"Ir": [2.42, 2.48, 2.48, 2.51, 2.55, 2.55, 2.6]}, "next_atom_beyond_those_A": 3.01, "Voronoi_volume_A3": 14.4, "from_the_nearest_Al_site_A": 0.17, "Bader_charge_e": 1.28}, "emptiest_Al_site_before_it_was_emptied": {"height_A": 3.79, "neighbours_A": {"Ir": [2.5, 2.58, 2.58, 2.58, 2.59, 2.6, 2.6, 2.6], "Al": [2.98, 2.98, 2.98, 3.05, 3.05, 3.05]}, "next_atom_beyond_those_A": 4.22, "Voronoi_volume_A3": 13.3}, "nearest_atom_to_that_site_now_A": 2.39, "Si_to_that_A": 2.92, "over_the_lowest_form_eV": {"r²SCAN": 0.0}}, {"form": "B", "Si": {"height_A": 1.95, "neighbours_A": {"Ir": [2.44, 2.45, 2.45, 2.59, 2.65, 2.65, 2.68], "Al": [3.06, 3.06, 3.11, 3.14, 3.14]}, "next_atom_beyond_those_A": 3.85, "Voronoi_volume_A3": 15.2, "from_the_nearest_Al_site_A": 0.04, "Bader_charge_e": 1.22}, "emptiest_Al_site_before_it_was_emptied": {"height_A": 0.0, "neighbours_A": {"Ir": [2.76, 2.76, 2.76, 2.76, 2.76, 2.76, 2.97, 2.97], "Al": [3.13, 3.13, 3.13, 3.13, 3.13, 3.13]}, "next_atom_beyond_those_A": 4.23, "Voronoi_volume_A3": 17.4}, "nearest_atom_to_that_site_now_A": 2.75, "Si_to_that_A": 3.09, "over_the_lowest_form_eV": {"r²SCAN": 0.48}}, {"form": "C", "Si": {"height_A": 0.35, "neighbours_A": {"Ir": [2.56, 2.56, 2.6, 2.63, 2.8, 2.81, 3.13], "Al": [3.02, 3.03]}, "next_atom_beyond_those_A": 3.24, "Voronoi_volume_A3": 18.0, "from_the_nearest_Al_site_A": 0.38, "Bader_charge_e": 0.7}, "emptiest_Al_site_before_it_was_emptied": {"height_A": 1.96, "neighbours_A": {"Ir": [2.53, 2.53, 2.53, 2.65, 2.65, 2.65, 2.7], "Al": [3.05, 3.05, 3.05, 3.13, 3.13, 3.13]}, "next_atom_beyond_those_A": 3.92, "Voronoi_volume_A3": 15.2}, "nearest_atom_to_that_site_now_A": 2.54, "Si_to_that_A": 2.81, "over_the_lowest_form_eV": {"r²SCAN": 1.16}}, {"form": "D", "Si": {"height_A": 0.0, "neighbours_A": {"Ir": [2.61, 2.61, 2.72, 2.73, 2.74, 2.74, 3.01, 3.01], "Al": [3.09, 3.09, 3.1, 3.1, 3.26, 3.27]}, "next_atom_beyond_those_A": 4.05, "Voronoi_volume_A3": 16.8, "from_the_nearest_Al_site_A": 0.12, "Bader_charge_e": 0.64}, "emptiest_Al_site_before_it_was_emptied": {"height_A": 0.0, "neighbours_A": {"Ir": [2.76, 2.76, 2.76, 2.76, 2.76, 2.76, 2.97, 2.97], "Al": [3.13, 3.13, 3.13, 3.13, 3.13, 3.13]}, "next_atom_beyond_those_A": 4.23, "Voronoi_volume_A3": 17.4}, "nearest_atom_to_that_site_now_A": 2.79, "Si_to_that_A": 4.22, "over_the_lowest_form_eV": {"r²SCAN": 1.18}}], "main_hops": [{"hop": 1, "between_forms": ["C", "B"], "atoms_that_move_A": [["Si", 2.77]], "Si_at_the_top": {"height_A": 0.53, "neighbours_A": {"Ir": [2.35, 2.35]}, "next_atom_beyond_those_A": 2.72, "Voronoi_volume_A3": 18.9, "Bader_charge_e": 0.82}, "top_over_its_two_ends_eV": {"r²SCAN": [0.11, 0.78]}, "top_over_the_lowest_form_eV": {"r²SCAN": 1.27}}, {"hop": 2, "between_forms": ["C", "D"], "atoms_that_move_A": [["Al", 3.03]], "Al_at_the_top": {"height_A": 0.56, "neighbours_A": {"Ir": [2.43, 2.45, 2.69, 2.83, 2.88, 3.16], "Al": [2.81, 3.05], "Si": [2.9]}, "next_atom_beyond_those_A": 3.79, "Voronoi_volume_A3": 19.6, "Bader_charge_e": 2.01}, "top_over_its_two_ends_eV": {"r²SCAN": [0.72, 0.7]}, "top_over_the_lowest_form_eV": {"r²SCAN": 1.88}}], "lowest_route_along_[1-10]": {"hops_in_a_repeat": 8, "repeat_A": {"[1-10]": 2.12, "[11-2]": 3.67}, "highest_hop": 2, "migration_barrier_eV": {"r²SCAN": 1.88, "PBEsol": 1.94, "RPBE": 1.69}}, "lowest_route_along_[11-2]": {"hops_in_a_repeat": 8, "repeat_A": {"[1-10]": 2.12, "[11-2]": 3.67}, "highest_hop": 2, "migration_barrier_eV": {"r²SCAN": 1.88, "PBEsol": 1.94, "RPBE": 1.69}}}], "result": {"in the perfect crystal": {"migration_barrier_eV": {"r²SCAN": 2.63, "PBEsol": 2.56, "RPBE": 2.32}}, "along [1-10]": {"migration_barrier_eV": {"r²SCAN": 1.88, "PBEsol": 1.94, "RPBE": 1.69}}, "along [11-2]": {"migration_barrier_eV": {"r²SCAN": 1.88, "PBEsol": 1.94, "RPBE": 1.69}}, "easiest_top_over_the_lowest_state_in_the_perfect_crystal_eV": {"r²SCAN": 2.65, "PBEsol": 2.67, "RPBE": 2.36}, "with_the_segregation_energy_counted": {"about": "That difference plus the segregation energy is the change in the activation energy of the flux that this defect carries, while it's dilute and in equilibrium with the perfect crystal. A strongly bound one soon fills its sites, and then gains less. Another defect may carry more."}, "log10_rates": {"about": "The common logarithm of (kT/h) exp(−E/kT), per second, with that migration barrier as E. The prefactor is assumed, and entropies and correlation are left out, so it may be off by a few powers of ten. It's for a defect that is already there.", "at_100_C": {"easiest direction": {"r²SCAN": -12.5, "PBEsol": -13.3, "RPBE": -9.9, "spread": 3.4}, "perfect crystal": {"r²SCAN": -22.6, "PBEsol": -21.7, "RPBE": -18.4, "spread": 4.2}}, "at_400_C": {"easiest direction": {"r²SCAN": -0.9, "PBEsol": -1.4, "RPBE": 0.5, "spread": 1.9}, "perfect crystal": {"r²SCAN": -6.5, "PBEsol": -6.0, "RPBE": -4.2, "spread": 2.3}}}}, "structures": {"of": "Si in place of Al, with one Al vacancy, at the boundary, relaxed in r²SCAN", "cell_A": [[8.4672, 0.0, 0.0], [4.2336, 7.3328, 0.0], [0.0, 0.0, 28.9184]], "boundary_at_z_A": 14.46, "symbols": "Ir Ir Ir Ir Ir Ir Ir Ir Al Al Al Al Al Al Al Al Al Al Al Al Ir Ir Ir Ir Ir Ir Ir Ir Ir Ir Ir Ir Ir Ir Ir Ir Ir Ir Ir Ir Ir Ir Ir Ir Ir Ir Ir Ir Ir Ir Ir Ir Ir Ir Ir Ir Ir Ir Ir Ir Ir Ir Ir Ir Ir Ir Ir Ir Ir Ir Ir Ir Ir Ir Ir Ir Al Al Al Al Al Al Al Al Al Al Al Al Al Al Al Al Al Al Al Al Al Al Al Al Al Al Al Al Al Al Al Al Al Al Al Al Al Al Al Al Al Al Al Al Al Al Al Al Al Al Si", "lowest_form_A": [[3.18, 3.06, 1.29], [3.18, 3.06, 27.63], [5.29, 6.72, 1.29], [5.29, 6.72, 27.63], [7.41, 3.06, 1.29], [7.41, 3.06, 27.63], [9.53, 6.72, 1.29], [9.53, 6.72, 27.63], [3.18, 0.61, 0.0], [1.06, 1.83, 1.96], [1.06, 1.83, 26.96], [5.29, 4.28, 0.0], [3.18, 5.5, 1.96], [3.18, 5.5, 26.96], [7.41, 0.61, 0.0], [5.29, 1.83, 1.96], [5.29, 1.83, 26.96], [9.53, 4.28, 0.0], [7.41, 5.5, 1.96], [7.41, 5.5, 26.96], [3.18, 0.61, 2.98], [1.06, 1.83, 4.67], [3.18, 3.06, 6.38], [3.17, 0.61, 8.09], [1.06, 1.84, 9.83], [3.16, 3.04, 11.49], [3.1, 0.66, 13.06], [3.19, 0.61, 15.66], [3.18, 3.05, 17.4], [1.06, 1.83, 19.09], [3.18, 0.61, 20.81], [3.18, 3.06, 22.53], [1.06, 1.83, 24.24], [3.18, 0.61, 25.94], [5.29, 4.28, 2.97], [3.18, 5.5, 4.65], [5.29, 6.72, 6.38], [5.29, 4.28, 8.08], [3.18, 5.5, 9.78], [5.3, 6.74, 11.49], [5.3, 4.28, 13.16], [5.3, 4.28, 15.74], [5.3, 6.73, 17.4], [3.18, 5.5, 19.1], [5.29, 4.28, 20.82], [5.29, 6.72, 22.53], [3.18, 5.5, 24.25], [5.29, 4.28, 25.94], [7.41, 0.61, 2.97], [5.29, 1.83, 4.67], [7.41, 3.06, 6.39], [7.41, 0.61, 8.08], [5.29, 1.83, 9.82], [7.43, 3.05, 11.52], [7.52, 0.68, 13.15], [7.4, 0.61, 15.72], [7.42, 3.06, 17.4], [5.29, 1.84, 19.1], [7.41, 0.61, 20.82], [7.41, 3.06, 22.53], [5.29, 1.83, 24.24], [7.41, 0.61, 25.94], [9.52, 4.28, 2.97], [7.41, 5.5, 4.67], [9.53, 6.72, 6.38], [9.53, 4.28, 8.08], [7.41, 5.5, 9.82], [9.52, 6.73, 11.56], [9.52, 4.16, 13.15], [9.53, 4.29, 15.72], [9.53, 6.72, 17.41], [7.41, 5.5, 19.1], [9.53, 4.28, 20.82], [9.53, 6.72, 22.53], [7.41, 5.5, 24.24], [9.53, 4.28, 25.94], [3.18, 3.06, 3.79], [3.18, 0.61, 5.53], [1.06, 1.83, 7.25], [3.18, 3.01, 9.0], [3.2, 3.07, 14.44], [1.07, 1.83, 16.37], [3.18, 0.61, 18.19], [3.18, 3.06, 19.93], [1.06, 1.83, 21.67], [3.18, 0.61, 23.41], [3.18, 3.06, 25.13], [5.29, 6.72, 3.79], [5.29, 4.28, 5.5], [3.18, 5.5, 7.23], [5.34, 6.75, 9.0], [5.29, 4.28, 10.67], [3.18, 5.5, 12.43], [5.3, 6.71, 14.44], [3.18, 5.5, 16.39], [5.3, 4.28, 18.23], [5.3, 6.72, 19.93], [3.18, 5.5, 21.67], [5.29, 4.28, 23.42], [5.29, 6.72, 25.13], [7.41, 3.06, 3.8], [7.41, 0.61, 5.5], [5.29, 1.83, 7.26], [7.41, 3.06, 9.0], [7.39, 0.6, 10.65], [5.28, 1.82, 12.43], [7.4, 3.07, 14.45], [5.29, 1.83, 16.39], [7.41, 0.61, 18.22], [7.41, 3.06, 19.93], [5.29, 1.83, 21.67], [7.41, 0.61, 23.42], [7.41, 3.06, 25.13], [9.52, 6.72, 3.8], [9.52, 4.28, 5.5], [7.41, 5.51, 7.26], [9.48, 6.75, 9.01], [9.53, 4.31, 10.65], [7.41, 5.52, 12.43], [9.55, 6.72, 14.39], [7.42, 5.51, 16.39], [9.53, 4.28, 18.22], [9.53, 6.72, 19.93], [7.41, 5.5, 21.67], [9.53, 4.28, 23.42], [9.53, 6.72, 25.13], [1.1, 1.81, 12.34]], "top_of_the_easiest_route_A": [[3.18, 3.06, 1.29], [3.18, 3.06, 27.63], [5.29, 6.72, 1.29], [5.29, 6.72, 27.63], [7.41, 3.06, 1.29], [7.41, 3.06, 27.63], [9.53, 6.72, 1.29], [9.53, 6.72, 27.63], [3.18, 0.61, 0.0], [1.06, 1.83, 1.96], [1.06, 1.83, 26.96], [5.29, 4.28, 0.0], [3.18, 5.5, 1.96], [3.18, 5.5, 26.96], [7.41, 0.61, 0.0], [5.29, 1.83, 1.96], [5.29, 1.83, 26.96], [9.53, 4.28, 0.0], [7.41, 5.5, 1.96], [7.41, 5.5, 26.96], [3.18, 0.6, 2.97], [1.07, 1.81, 4.66], [3.2, 3.02, 6.37], [3.21, 0.56, 8.07], [1.09, 1.79, 9.8], [3.23, 3.0, 11.46], [3.37, 0.54, 13.12], [3.08, 0.84, 15.72], [3.13, 3.15, 17.48], [1.02, 1.88, 19.14], [3.15, 0.66, 20.83], [3.16, 3.09, 22.54], [1.05, 1.85, 24.26], [3.17, 0.62, 25.95], [5.3, 4.27, 2.97], [3.19, 5.48, 4.66], [5.32, 6.69, 6.38], [5.32, 4.24, 8.08], [3.21, 5.45, 9.79], [5.33, 6.66, 11.54], [5.28, 4.14, 13.22], [5.23, 4.25, 15.73], [5.26, 6.77, 17.42], [3.14, 5.56, 19.12], [5.27, 4.32, 20.84], [5.28, 6.75, 22.54], [3.16, 5.52, 24.26], [5.28, 4.29, 25.95], [7.42, 0.6, 2.97], [5.31, 1.81, 4.66], [7.43, 3.02, 6.38], [7.43, 0.57, 8.08], [5.33, 1.78, 9.77], [7.46, 3.01, 11.51], [7.29, 0.53, 13.17], [7.4, 0.7, 15.72], [7.37, 3.12, 17.44], [5.26, 1.88, 19.12], [7.38, 0.66, 20.84], [7.39, 3.09, 22.54], [5.28, 1.86, 24.26], [7.4, 0.62, 25.95], [9.53, 4.27, 2.97], [7.42, 5.48, 4.66], [9.55, 6.69, 6.37], [9.55, 4.24, 8.08], [7.44, 5.45, 9.79], [9.56, 6.62, 11.46], [9.68, 4.04, 13.19], [9.43, 4.37, 15.76], [9.49, 6.79, 17.39], [7.38, 5.56, 19.11], [9.5, 4.32, 20.84], [9.51, 6.75, 22.54], [7.4, 5.52, 24.26], [9.52, 4.29, 25.95], [3.18, 3.04, 3.79], [3.19, 0.58, 5.49], [1.08, 1.8, 7.26], [3.21, 3.01, 8.96], [3.18, 0.56, 10.66], [1.01, 1.92, 16.54], [3.14, 0.67, 18.22], [3.15, 3.11, 19.96], [1.04, 1.87, 21.7], [3.16, 0.64, 23.42], [3.17, 3.07, 25.13], [5.3, 6.71, 3.79], [5.31, 4.25, 5.5], [3.2, 5.46, 7.23], [5.32, 6.68, 9.0], [5.34, 4.23, 10.7], [3.21, 5.46, 12.49], [5.33, 8.3, 13.9], [3.16, 5.56, 16.37], [5.26, 4.34, 18.24], [5.26, 6.77, 19.94], [3.15, 5.54, 21.68], [5.28, 4.3, 23.43], [5.28, 6.74, 25.13], [7.42, 3.04, 3.79], [7.43, 0.58, 5.5], [5.32, 1.8, 7.22], [7.44, 3.01, 8.98], [7.48, 0.57, 10.69], [5.35, 1.81, 12.38], [7.44, 3.09, 14.42], [5.27, 1.88, 16.43], [7.37, 0.67, 18.23], [7.38, 3.11, 19.95], [5.27, 1.87, 21.68], [7.39, 0.64, 23.42], [7.4, 3.07, 25.13], [9.54, 6.71, 3.79], [9.54, 4.25, 5.49], [7.43, 5.46, 7.23], [9.56, 6.67, 8.96], [9.57, 4.19, 10.7], [7.45, 5.42, 12.52], [9.52, 6.65, 14.41], [7.32, 5.61, 16.3], [9.49, 4.35, 18.25], [9.5, 6.77, 19.93], [7.39, 5.54, 21.68], [9.51, 4.3, 23.43], [9.52, 6.74, 25.13], [3.24, 2.92, 14.12]]}, "run_times": ["search for forms and paths on the learned potential PET-MAD (127 atoms): 830 s on 16 vCPUs (AMD EPYC).", "r²SCAN relaxations of forms, paths and saddles in the DFT code, 12 runs (127 atoms): 239 to 2,662 s each on 8 vCPUs (AMD EPYC, Intel Xeon).", "search for forms and paths on the learned potential PET-MAD, 7 runs (127 atoms): 3 to 189 s each on 8 vCPUs (AMD EPYC, Intel Xeon).", "r²SCAN single point, with a search for lower electronic states, in the DFT code, 6 runs (127 atoms): 46 to 63 s each on one H100.", "PBEsol stresses of the perfect crystal, for its lattice, in the DFT code (2 atoms): 8 s on 16 vCPUs (AMD EPYC).", "PBEsol single point, with a search for lower electronic states, in the DFT code, 4 runs (127 atoms): 17 to 23 s each on one H100.", "RPBE stresses of the perfect crystal, for its lattice, in the DFT code (2 atoms): 8 s on 16 vCPUs (AMD EPYC).", "RPBE single point, with a search for lower electronic states, in the DFT code, 4 runs (127 atoms): 17 to 27 s each on one H100.", "r²SCAN single point, with a search for lower electronic states, in the DFT code (128 atoms): 44 s on one H200.", "PBEsol single point, with a search for lower electronic states, in the DFT code (128 atoms): 16 s on one H200.", "RPBE single point, with a search for lower electronic states, in the DFT code (128 atoms): 17 s on one H200.", "r²SCAN single point, with a search for lower electronic states, in the DFT code, 5 runs (127 to 128 atoms): 267 to 363 s each on 16 vCPUs (AMD EPYC, Intel Xeon).", "PBEsol single point, with a search for lower electronic states, in the DFT code (128 atoms): 93 s on 16 vCPUs (AMD EPYC).", "RPBE single point, with a search for lower electronic states, in the DFT code (128 atoms): 83 s on 16 vCPUs (AMD EPYC)."]}